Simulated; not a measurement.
{"material": "F-43m GaP(110) on I4/mmm Bi₂O₂Se(103)", "family": "junctions of semiconductors and insulators", "design": {"substrate": "Bi2O2Se", "film": "GaP", "fit": 1}, "method": "One abrupt interface between two stoichiometric slabs in vacuum, at 0 K, with the film strained to the substrate. Indices are on the axes of each space group's standard setting. Each crystal was relaxed beforehand in r²SCAN+rVV10 in VASP. The learned potential PET-MAD ranked its faces and endings, and with D3 chose the arrangement, and but for magnetic metals and some other magnets set the film's thinning and inner displacements and each slab's far face, which DFT holds as they are. r²SCAN+rVV10 in our DFT code (PAW, 480 eV, dipole correction) relaxed up to 6 Å on each side of the interface, and the same atoms of each slab alone, for up to three pairs of endings. The values are those of the pair with the highest work of separation less the cost of its two cuts, which is the potential's less what the bare slabs gain in DFT. Band edges are those of the unstrained bulk crystals in HSE06, plus any spin–orbit shift, lined up by the atoms' potentials in each slab's middle, and followed to the interface along any field there. The spin–orbit shifts of Bi₂O₂Se are HSE06's own, on that build. They're how far the whole zone's edges move, against the mean potential, when the coupling is turned on. The spin–orbit shifts of GaP are from r²SCAN in VASP.", "check_against_measurements": {"summary": "The valence offsets were compared with published measurements on 103 pairs, whatever face was measured, and the conduction offsets on 40, many of them derived from measured gaps. They were 0.91 and 0.93 eV off (root mean square). Half of the valence offsets were within 0.38 eV, but 19 missed by over 1 eV, and the worst by 3.9 eV. Sorted afterwards, those with a face that is said to be made neutral by a partly filled plane, or with a warning of a field, did no better than predicting no change, and those with a gap of over 6 eV were about 1.2 eV off. The work and the dipole are unchecked. About a fifth of the library was added after this comparison: most of its magnets, ordered alloys and semimetals, every crystal of over 24 atoms, and those with Pr, Nd or a noble gas.", "properties": {"valence offset": {"bar": "missed, with a mean error in a change of 0.92 eV, against a bar of 0.35 and 1.76 for predicting no change", "least_change_taken_as_resolved": "0.95 eV"}, "conduction offset": {"bar": "missed, with a mean error in a change of 0.70 eV, against a bar of 0.35 and 1.42 for predicting no change", "least_change_taken_as_resolved": "0.95 eV"}}}, "known_limit": "Our DFT code often warns that a k-mesh, which is shifted off Γ, lacks the crystal's symmetry. For 107 bulk crystals with that warning, the HSE06 gaps were within 0.1 eV of VASP's. Its effect on the slabs is untested.", "warnings": ["Nothing tests how far the two crystals would react in time, or whether this interface could be grown. Other faces, endings or oxygen contents can give very different values."], "caution": "Some of these results are doubtful; see the notes after them.", "substrate": {"formula": "Bi2O2Se", "space_group": "I4/mmm", "lattice_lengths_A": [3.884, 3.884, 12.224], "face": "(103)", "cells_in_the_ending": 1, "outer_planes_before_relaxing": "O, BiSe at 0.6 Å, Bi at 0.9 Å, O at 1.4 Å", "on_the_relaxed_bare_face": "each element's outermost atom lies at a depth of 0.0 Å for O, 0.6 Å for Bi and 0.8 Å for Se", "hse06_gap_eV": 0.86, "r2scan_rvv10_gap_without_spin_orbit_coupling_eV": 0.85, "spin_orbit_coupling_included": true, "bare_ionisation_energy_eV": 5.48, "bare_electron_affinity_eV": 4.62}, "film": {"formula": "GaP", "space_group": "F-43m", "lattice_lengths_A": [5.434, 5.434, 5.434], "face": "(110)", "cells_in_the_ending": 1, "outer_planes_before_relaxing": "GaP, GaP at 1.9 Å", "on_the_relaxed_bare_face": "each element's outermost atom lies at a depth of 0.0 Å for P and 0.6 Å for Ga", "note": "The lattice lengths are the unstrained crystal's, and the bare levels the strained film's.", "hse06_gap_eV": 2.21, "r2scan_rvv10_gap_without_spin_orbit_coupling_eV": 1.79, "spin_orbit_coupling_included": true, "bare_ionisation_energy_eV": 5.81, "bare_electron_affinity_eV": 3.61}, "fit": "3 cells of GaP(110) on 2 of Bi₂O₂Se(103), with [1-10] along [010], in 65.6 Å² and 140 atoms; the film is strained by +3.6% and +1.1% in the plane and −1.2% along its normal", "values": {"valence_offset_eV": 0.48, "conduction_offset_eV": 1.82, "work_of_separation_J_per_m2": 0.8, "shortest_distance_across_A": 1.65, "interface_dipole_eV": 0.81, "alignment": "staggered (type II), with the lower conduction edge in Bi₂O₂Se and the higher valence edge in GaP"}, "standard_errors": {}, "definitions": {"valence_offset_eV": "The film's valence edge less the substrate's.", "conduction_offset_eV": "The film's conduction edge less the substrate's.", "work_of_separation_J_per_m2": "The energy to part the interface into two relaxed slabs, with the film still strained.", "shortest_distance_across_A": "The shortest distance between an atom of the substrate and one of the film.", "interface_dipole_eV": "How far joining raises the film's levels against the substrate's, from where a common vacuum level puts them."}, "search": ["the learned potential PET-MAD, with D3's dispersion, relaxed 32 placings, and has a work of separation of 0.79 J/m² for this one", "Bi₂O₂Se ends, before relaxing and in one cell of its face, in O, BiSe at 0.6 Å, Bi at 0.9 Å, O at 1.4 Å", "GaP ends, before relaxing and in one cell of its face, in GaP, GaP at 1.9 Å"], "other_endings": [], "bonding": "shortest distance across 1.65 Å (P–O, the film's atom first); contacts within 1.17 times their covalent radii and 0.7 Å of both atoms' shortest: P–O 1.5 per nm² at 1.65 Å, Ga–O 1.5 per nm² at 1.98 Å, Ga–Se 1.5 per nm² at 2.53 Å, Ga–Bi 1.5 per nm² at 2.76 Å", "structure": {"cell_A": [[3.884, 0.0, 0.0], [0.0, 16.889, 0.0], [0.0, 0.0, 53.76]], "symbols": "O Bi Se Bi O O Bi Se Bi O O Bi Se Bi O O Bi Se Bi O O Bi Se Bi O O Bi Se Bi O O Bi Se Bi O O Bi Se Bi O O Bi Se Bi O O Bi Se Bi O O Bi Se Bi O O Bi Se Bi O O Bi Se Bi O O Bi Se Bi O O Bi Se Bi O O Bi Se Bi O Ga P Ga P Ga P Ga P Ga P Ga P Ga P Ga P Ga P Ga P Ga P Ga P Ga P Ga P Ga P Ga P Ga P Ga P Ga P Ga P Ga P Ga P Ga P Ga P Ga P Ga P Ga P Ga P Ga P Ga P", "substrate_atoms": 80, "positions_from_the_learned_potential_A": [[1.91, 6.69, 6.84], [1.92, 4.45, 7.37], [3.87, 1.99, 7.63], [3.8, 7.52, 7.67], [3.86, 5.38, 8.18], [1.93, 4.14, 9.56], [1.94, 1.85, 9.97], [1.97, 7.63, 10.2], [3.87, 4.98, 10.52], [3.88, 2.8, 10.98], [1.94, 1.41, 12.35], [3.88, 7.6, 12.88], [1.94, 4.96, 13.05], [3.88, 2.32, 13.22], [3.88, 0.07, 13.75], [3.88, 7.17, 15.16], [3.88, 4.92, 15.69], [1.94, 2.28, 15.86], [1.94, 8.08, 16.03], [1.94, 5.83, 16.57], [3.88, 4.49, 17.97], [3.88, 2.24, 18.51], [3.88, 8.04, 18.67], [1.94, 5.4, 18.84], [1.94, 3.15, 19.38], [3.88, 1.81, 20.78], [1.94, 8.0, 21.32], [3.88, 5.36, 21.49], [1.94, 2.72, 21.65], [1.94, 0.47, 22.19], [1.94, 7.57, 23.6], [1.95, 5.15, 24.19], [0.0, 2.67, 24.18], [1.94, 0.16, 24.4], [0.0, 6.17, 25.0], [1.95, 4.83, 26.41], [1.94, 2.16, 27.24], [3.88, 0.11, 27.01], [0.0, 5.79, 27.17], [0.0, 3.61, 28.27], [3.86, 15.13, 6.84], [3.86, 12.89, 7.37], [1.93, 10.44, 7.63], [1.86, 15.97, 7.67], [1.92, 13.82, 8.18], [3.88, 12.58, 9.56], [3.88, 10.29, 9.97], [0.03, 16.08, 10.2], [1.93, 13.43, 10.52], [1.93, 11.24, 10.98], [3.88, 9.85, 12.35], [1.94, 16.04, 12.88], [3.88, 13.4, 13.05], [1.94, 10.76, 13.22], [1.94, 8.51, 13.75], [1.94, 15.61, 15.16], [1.94, 13.36, 15.69], [3.88, 10.72, 15.86], [3.88, 16.53, 16.03], [3.88, 14.27, 16.57], [1.94, 12.93, 17.97], [1.94, 10.68, 18.51], [1.94, 16.49, 18.67], [3.88, 13.85, 18.84], [3.88, 11.59, 19.38], [1.94, 10.25, 20.78], [3.88, 16.44, 21.32], [1.94, 13.81, 21.49], [3.88, 11.17, 21.65], [3.88, 8.91, 22.19], [3.88, 16.03, 23.58], [0.0, 13.81, 24.16], [1.94, 11.11, 24.65], [0.0, 8.43, 24.44], [1.95, 14.73, 24.99], [3.88, 13.44, 26.49], [3.88, 11.26, 27.21], [1.95, 8.1, 27.14], [1.94, 14.5, 27.25], [1.94, 12.23, 28.18], [3.88, 16.48, 46.33], [1.94, 0.73, 46.92], [1.95, 2.02, 44.93], [0.0, 14.66, 44.86], [3.88, 16.11, 42.95], [1.94, 0.62, 42.98], [1.94, 2.02, 41.07], [3.88, 14.67, 41.07], [3.88, 16.09, 39.17], [1.94, 0.6, 39.17], [1.94, 2.02, 37.28], [3.88, 14.67, 37.28], [3.88, 16.09, 35.38], [1.94, 0.6, 35.38], [1.94, 2.02, 33.45], [3.88, 14.67, 33.53], [0.0, 15.94, 31.54], [1.94, 0.42, 31.65], [1.94, 1.97, 29.98], [0.01, 14.43, 29.72], [3.88, 10.85, 46.33], [1.94, 11.99, 46.92], [1.95, 13.28, 44.93], [0.0, 9.03, 44.86], [3.88, 10.48, 42.95], [1.94, 11.88, 42.98], [1.94, 13.28, 41.07], [3.88, 9.04, 41.07], [3.88, 10.46, 39.17], [1.94, 11.86, 39.17], [1.94, 13.28, 37.28], [3.88, 9.04, 37.28], [3.88, 10.46, 35.38], [1.94, 11.86, 35.38], [1.94, 13.33, 33.58], [0.0, 8.97, 33.55], [0.0, 10.49, 31.79], [1.94, 11.79, 31.85], [1.95, 13.07, 29.97], [0.0, 9.54, 29.7], [3.88, 5.22, 46.33], [1.94, 6.36, 46.92], [1.95, 7.65, 44.93], [0.0, 3.4, 44.86], [3.88, 4.85, 42.95], [1.94, 6.25, 42.98], [1.94, 7.65, 41.07], [3.88, 3.41, 41.07], [3.88, 4.83, 39.17], [1.94, 6.23, 39.17], [1.94, 7.65, 37.28], [3.88, 3.41, 37.28], [3.88, 4.83, 35.38], [1.94, 6.23, 35.38], [1.94, 7.62, 33.45], [0.0, 3.48, 33.37], [0.0, 5.03, 31.46], [1.95, 6.43, 31.35], [1.95, 8.26, 29.64], [0.0, 3.28, 29.87]], "relaxed_positions_A": [[1.91, 6.69, 6.84], [1.92, 4.45, 7.37], [3.87, 1.99, 7.63], [3.8, 7.52, 7.67], [3.86, 5.38, 8.18], [1.93, 4.14, 9.56], [1.94, 1.85, 9.97], [1.97, 7.63, 10.2], [3.87, 4.98, 10.52], [3.88, 2.8, 10.98], [1.94, 1.41, 12.35], [3.88, 7.6, 12.88], [1.94, 4.96, 13.05], [3.88, 2.32, 13.22], [3.88, 0.07, 13.75], [3.88, 7.17, 15.16], [3.88, 4.92, 15.69], [1.94, 2.28, 15.86], [1.94, 8.08, 16.03], [1.94, 5.83, 16.57], [3.88, 4.49, 17.97], [3.88, 2.24, 18.51], [3.88, 8.04, 18.67], [1.94, 5.4, 18.84], [1.94, 3.15, 19.38], [3.88, 1.81, 20.78], [1.94, 8.0, 21.32], [3.88, 5.36, 21.49], [1.94, 2.72, 21.65], [1.94, 0.47, 22.19], [1.94, 7.57, 23.6], [1.94, 5.15, 24.22], [0.0, 2.69, 24.16], [1.94, 0.17, 24.41], [0.0, 6.16, 25.03], [1.94, 4.79, 26.44], [1.94, 2.22, 27.22], [3.88, 0.09, 26.97], [0.0, 5.8, 27.2], [0.0, 3.57, 28.27], [3.86, 15.13, 6.84], [3.86, 12.89, 7.37], [1.93, 10.44, 7.63], [1.86, 15.97, 7.67], [1.92, 13.82, 8.18], [3.88, 12.58, 9.56], [3.88, 10.29, 9.97], [0.03, 16.08, 10.2], [1.93, 13.43, 10.52], [1.93, 11.24, 10.98], [3.88, 9.85, 12.35], [1.94, 16.04, 12.88], [3.88, 13.4, 13.05], [1.94, 10.76, 13.22], [1.94, 8.51, 13.75], [1.94, 15.61, 15.16], [1.94, 13.36, 15.69], [3.88, 10.72, 15.86], [3.88, 16.53, 16.03], [3.88, 14.27, 16.57], [1.94, 12.93, 17.97], [1.94, 10.68, 18.51], [1.94, 16.49, 18.67], [3.88, 13.85, 18.84], [3.88, 11.59, 19.38], [1.94, 10.25, 20.78], [3.88, 16.44, 21.32], [1.94, 13.81, 21.49], [3.88, 11.17, 21.65], [3.88, 8.91, 22.19], [3.88, 16.03, 23.58], [-0.0, 13.85, 24.19], [1.94, 11.1, 24.65], [0.0, 8.43, 24.43], [1.94, 14.75, 25.01], [3.88, 13.47, 26.51], [3.88, 11.31, 27.19], [1.94, 8.07, 27.16], [1.94, 14.55, 27.29], [1.94, 12.23, 28.18], [3.89, 16.47, 46.37], [1.95, 0.72, 46.95], [1.95, 2.02, 44.96], [0.01, 14.66, 44.89], [3.89, 16.1, 42.98], [1.95, 0.62, 43.01], [1.94, 2.02, 41.1], [3.89, 14.67, 41.11], [3.88, 16.09, 39.21], [1.94, 0.59, 39.21], [1.94, 2.02, 37.31], [3.89, 14.67, 37.31], [3.88, 16.09, 35.41], [1.94, 0.59, 35.41], [1.94, 2.02, 33.47], [3.89, 14.66, 33.55], [0.0, 15.94, 31.57], [1.94, 0.42, 31.67], [1.94, 1.96, 29.97], [0.0, 14.43, 29.75], [3.89, 10.84, 46.37], [1.95, 11.98, 46.95], [1.95, 13.28, 44.96], [0.01, 9.03, 44.89], [3.89, 10.47, 42.98], [1.95, 11.88, 43.01], [1.94, 13.28, 41.1], [3.89, 9.04, 41.11], [3.88, 10.46, 39.21], [1.94, 11.85, 39.21], [1.94, 13.28, 37.31], [3.89, 9.04, 37.31], [3.88, 10.46, 35.41], [1.94, 11.85, 35.41], [1.94, 13.33, 33.6], [0.0, 8.97, 33.59], [0.0, 10.47, 31.81], [1.94, 11.78, 31.87], [1.94, 13.05, 29.98], [0.0, 9.55, 29.71], [3.89, 5.22, 46.37], [1.95, 6.35, 46.95], [1.95, 7.65, 44.96], [0.01, 3.4, 44.89], [3.89, 4.85, 42.98], [1.95, 6.25, 43.01], [1.94, 7.65, 41.1], [3.89, 3.41, 41.11], [3.88, 4.83, 39.21], [1.94, 6.22, 39.21], [1.94, 7.65, 37.31], [3.89, 3.41, 37.31], [3.88, 4.83, 35.41], [1.94, 6.22, 35.41], [1.94, 7.62, 33.48], [0.0, 3.48, 33.39], [0.0, 5.03, 31.45], [1.94, 6.44, 31.38], [1.94, 8.26, 29.68], [0.0, 3.27, 29.89]], "largest_force_eV_per_A": 0.039}, "notes_on_the_results": {"warnings": ["The comparison with measurements had no search of the whole zone, and took every spin–orbit shift from r²SCAN, so it doesn't test how the edges of Bi₂O₂Se are found here."]}, "run_times": ["structure search with the learned potential PET-MAD and D3 (140 atoms): 211 s on 16 vCPUs (AMD EPYC).", "r²SCAN+rVV10 potentials and edges of a bulk crystal in our DFT code, 2 runs (2 to 5 atoms): 3 to 5 s each on 16 vCPUs (AMD EPYC).", "HSE06 band edges of a bulk crystal in our DFT code, 2 runs (2 to 5 atoms): 6 to 8 s each on 16 vCPUs (AMD EPYC, Intel Xeon).", "r²SCAN+rVV10 relaxation of a slab in our DFT code, 3 runs (60 to 140 atoms): 51 to 446 s each on 16 vCPUs (AMD EPYC, Intel Xeon).", "r²SCAN+rVV10 single point of a slab in our DFT code, 3 runs (60 to 140 atoms): 45 to 657 s each on 16 vCPUs (AMD EPYC, Intel Xeon).", "HSE06 band edges of Bi₂O₂Se, at listed points and over the zone, in our DFT code (5 atoms): 14 s on 16 vCPUs (AMD EPYC).", "HSE06 band edges of Bi₂O₂Se over the zone, without and with spin–orbit coupling, each started from r²SCAN, in our DFT code (5 atoms): 34 s on 16 vCPUs (Intel Xeon).", "HSE06 band edges of GaP, at listed points and over the zone, in our DFT code (2 atoms): 10 s on 16 vCPUs (AMD EPYC)."]}